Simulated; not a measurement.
{"series": "Adsorption of Si2Cl6 on wurtzite ZnO(10-10)", "what_changes": "how the surface is ended", "about": "These values are gathered from the members' own records, and the series may have further members that aren't given here. A pair of members is compared in the methods that have both. The methods disagree on it if two put it in opposite orders, each by more than any stated margin, and it's otherwise too close to tell if one is within that margin. Signs are counted likewise. A percentage is null where the mean size is within the margin. Agreement between methods doesn't show that they're right.", "quantities": [{"quantity": "adsorption energy, in eV", "methods_and_checks": ["Plane-wave PAW DFT, with one adsorbate in a periodic slab's cell. A learned potential proposed the poses, r²SCAN+rVV10 relaxed the best, and the other functionals took its lowest structure, which they relaxed again on metals and left as it was elsewhere, so another form may be lower in them. Each value is for the lowest structure found in which the adsorbate stays whole, counted from the clean slab and the free adsorbate, and is negative for binding. A member that reacted in every start, or in effect in its lowest structure, is missing. Reactions weren't searched for and no barrier was calculated, so a member with no remark on a lower product may be only metastable too. Members can also differ in their cell, as each one's coverage shows, and unlike surfaces in their slab's thickness and in how fully they're ended."], "members": [{"member": "bare wurtzite ZnO(10-10)", "note": "0.7 per nm²; Si bonded to the surface's O at 1.67 Å; the search also met a lower product of a reaction, at -3.90 eV in r²SCAN+rVV10; its class is unchecked against measurements", "r²SCAN+rVV10": -2.27, "rev-vdW-DF2": -1.89, "RPBE-D3": -1.93, "HSE06-D3": -2.5, "ωB97M-V": -2.41}, {"member": "fluorinated wurtzite ZnO(10-10), with 11.9 F per nm²", "note": "0.7 per nm²; no bond to the surface; counted from a metastable form of the clean slab; the search also met a lower product of a reaction, at -2.26 eV in r²SCAN+rVV10; its class is unchecked against measurements", "r²SCAN+rVV10": -0.73, "rev-vdW-DF2": -0.52, "RPBE-D3": -0.49, "HSE06-D3": -0.79, "ωB97M-V": -0.76}, {"member": "hydroxylated wurtzite ZnO(10-10), with 3.0 terminal OH, 3.0 bridging OH and 3.0 H₂O per nm²", "note": "0.7 per nm²; Si bonded to the surface's O at 1.66 Å, hydrogen-bonded, with 2 O–H bonds of the slab opened; the search also met a lower product of a reaction, at -2.06 eV in r²SCAN+rVV10; its class is unchecked against measurements", "r²SCAN+rVV10": -1.32, "rev-vdW-DF2": -0.97, "RPBE-D3": -0.92, "HSE06-D3": -1.37, "ωB97M-V": -1.39}], "agreement": {"margin": 0.05, "all methods": {"on_each_member's_sign": {"agree": 3, "disagree": 0}, "on_each_pair's_order": {"agree": 3, "disagree": 0}}, "rev-vdW-DF2 against r²SCAN+rVV10": {"on_each_member's_sign": {"agree": 3, "disagree": 0}, "on_each_pair's_order": {"agree": 3, "disagree": 0}, "mean_difference": 0.313, "mean_absolute_difference_as_percent_of_the_mean_size": 21.8, "mean_absolute_difference_in_changes_between_members_as_percent_of_their_mean_size": 11.0}, "RPBE-D3 against r²SCAN+rVV10": {"on_each_member's_sign": {"agree": 3, "disagree": 0}, "on_each_pair's_order": {"agree": 3, "disagree": 0}, "mean_difference": 0.327, "mean_absolute_difference_as_percent_of_the_mean_size": 22.7, "mean_absolute_difference_in_changes_between_members_as_percent_of_their_mean_size": 10.4}, "HSE06-D3 against r²SCAN+rVV10": {"on_each_member's_sign": {"agree": 3, "disagree": 0}, "on_each_pair's_order": {"agree": 3, "disagree": 0}, "mean_difference": -0.113, "mean_absolute_difference_as_percent_of_the_mean_size": 7.9, "mean_absolute_difference_in_changes_between_members_as_percent_of_their_mean_size": 11.7}, "ωB97M-V against r²SCAN+rVV10": {"on_each_member's_sign": {"agree": 3, "disagree": 0}, "on_each_pair's_order": {"agree": 3, "disagree": 0}, "mean_difference": -0.08, "mean_absolute_difference_as_percent_of_the_mean_size": 5.6, "mean_absolute_difference_in_changes_between_members_as_percent_of_their_mean_size": 7.1}}}]}